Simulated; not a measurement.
{"property": "segregation of a dopant, solute or vacancy to a planar fault", "host": "Ru", "host_structure": "fcc", "fault": "coherent twin boundary on (1 1 1)", "guest": "interstitial B", "series": ["Interstitials at the coherent twin boundary on (1 1 1) in fcc Ru"], "definition": "A segregation energy is that of the cell with the guest at a site, less that with it at the reference, 7.6 Å from the fault's middle. A negative one means that the fault binds the guest.", "method": "r²SCAN, with plane waves and PAW, in a fixed periodic cell of 192 sites, in which the faults lie 17 Å apart and the guest 9.3 Å from its images. The learned potential PET-MAD, which knows no charge, relaxed 11 starts, in the empty spheres near the fault and far from it. r²SCAN relaxed every atom from 3 starts, among them the potential's lowest forms, keeping each start's symmetry. The plane waves faded out smoothly about a cutoff of 450 eV, with Gaussian smearing of 0.2 eV, and energies are taken to zero width. It was relaxed on 4×4×1 k-points, and its energy is on 7×7×2. The DFT code's search for lower electronic states ran on each final structure, on the coarser mesh, and included magnetic ones. PBEsol and RPBE repeated the main sites as single points on r²SCAN's structures, at 360 and 360 eV. The structures were scaled by 0.996 for PBEsol and 1.012 for RPBE, which brings the pure host to that functional's own volume. There is no spin–orbit coupling, and no vibration or temperature. Neighbours are listed out to 3.27 Å, or to 1.22 times the nearest one's distance if that is more.", "known_errors": "These segregation energies haven't been checked against measurements. Wider or longer cells, or denser k-meshes, moved the energies of ten substitutional solutes in nonmagnetic elemental metals by 0.005 eV (5%) on average, and at most by 0.02. Larger cells weren't tried in compounds. A search with three times the starts and no symmetry changed one of 13 cases drawn at random, none of them an interstitial, by over 0.01 eV. That was Ni in TiN, by 0.06, which can leave its site in several directions. A metal's expansion is an estimate, corrected by the finer mesh's stress and a guessed stiffness, and can differ by 0.05 Å from its relaxed structure's.", "segregation_energy_on_the_lowest_site_found_in_the_fault's_own_layers_eV": {"r2SCAN": 0.845, "PBEsol": 0.814, "RPBE": 0.767}, "agreement": "The methods agree on the sign. They span 0.078, or 10% of their mean size.", "lowest_site_near_the_fault": {"height_ang": -3.27, "segregation_energy_eV": {"r2SCAN": 0.032, "PBEsol": 0.023, "RPBE": 0.03}}, "sites": [{"height_ang": 1.21, "segregation_energy_eV": {"r2SCAN": 0.845, "PBEsol": 0.814, "RPBE": 0.767}, "r2SCAN": {"neighbours_ang": "3 Ru at 2.003, 3 Ru at 2.059, 1 Ru at 3.201, 3 Ru at 3.261", "bader_charge_e": -0.1, "segregation_on_the_coarser_mesh_eV": 0.855}}, {"height_ang": -3.27, "segregation_energy_eV": {"r2SCAN": 0.032, "PBEsol": 0.023, "RPBE": 0.03}, "r2SCAN": {"neighbours_ang": "3 Ru at 2.043, 3 Ru at 2.055", "bader_charge_e": -0.13, "segregation_on_the_coarser_mesh_eV": 0.031}}, {"height_ang": -7.63, "role": "the reference", "stands_at_eV": 0.0, "r2SCAN": {"neighbours_ang": "6 Ru at 2.045", "bader_charge_e": -0.12}}], "relaxation_volume_at_the_reference_from_the_cell's_pressure_r2SCAN_ang3": 8.2, "clean_fault_r2SCAN": {"energy_mJ_per_m2": -252, "expansion_along_the_normal_ang": -0.04, "volume_for_each_site_ang3": 13.53}, "perfect_crystal_r2SCAN": {"space_group": "Fm-3m (225)", "unstrained_cell_to_which_the_indices_refer": {"a_ang": 3.786, "b_ang": 3.786, "c_ang": 3.786, "alpha": 90.0, "beta": 90.0, "gamma": 90.0}, "bulk_modulus_at_fixed_shape_and_sites_GPa": 332}, "structures_r2SCAN": {"about": "The atoms are those nearest the guest, in Å from it, with z along the fault's normal.", "cell_ang": [[8.031, -4.636, 0.0], [0.0, 9.273, 0.0], [0.0, 0.0, 34.883]], "at_a_height_of_1.21_ang": ["B 0.000 0.000 0.000", "Ru -1.469 -0.848 1.064", "Ru 0.000 1.697 1.064", "Ru 1.469 -0.848 1.064", "Ru 1.398 0.807 -1.279", "Ru 0.000 -1.614 -1.279", "Ru -1.398 0.807 -1.279", "Ru 0.000 0.000 3.201", "Ru 2.701 1.559 0.954", "Ru 0.000 -3.119 0.954", "Ru -2.701 1.559 0.954", "Ru -2.684 -1.549 -1.224", "Ru 2.684 -1.549 -1.224", "Ru 0.000 3.099 -1.224", "Ru -1.355 -0.782 -3.381", "Ru 0.000 1.564 -3.381", "Ru 1.355 -0.782 -3.381", "Ru 1.358 2.311 3.176", "Ru 2.681 0.020 3.176", "Ru -1.323 -2.332 3.176", "Ru 1.323 -2.332 3.176", "Ru -2.681 0.020 3.176", "Ru -1.358 2.311 3.176", "Ru -1.337 3.875 0.915", "Ru 2.688 -3.095 0.915", "Ru 2.678 3.083 -1.215", "Ru 4.009 0.778 -1.215", "Ru -1.330 -3.861 -1.215", "Ru 1.330 -3.861 -1.215", "Ru -4.009 0.778 -1.215"], "at_the_reference": ["B 0.000 0.000 0.000", "Ru -1.442 -0.832 -1.187", "Ru 1.440 0.831 1.190", "Ru 0.000 1.665 -1.187", "Ru 1.442 -0.832 -1.187", "Ru 0.000 -1.663 1.190", "Ru -1.440 0.831 1.190", "Ru 2.696 1.557 -1.110", "Ru 0.000 -3.113 -1.110", "Ru -2.696 1.557 -1.110", "Ru -2.696 -1.557 1.114", "Ru 2.696 -1.557 1.114", "Ru 0.000 3.113 1.114", "Ru 0.000 0.000 3.308", "Ru 0.000 0.000 -3.326", "Ru 4.014 -0.779 -1.088", "Ru -2.682 -3.087 -1.088", "Ru -1.332 3.866 -1.088", "Ru 1.332 3.866 -1.088", "Ru 2.682 -3.087 -1.088", "Ru -4.014 -0.779 -1.088", "Ru 2.680 3.089 1.093", "Ru 4.015 0.777 1.093", "Ru -1.335 -3.865 1.093", "Ru 1.335 -3.865 1.093", "Ru -4.015 0.777 1.093", "Ru -2.680 3.089 1.093", "Ru 1.323 2.331 3.282", "Ru 2.681 -0.020 3.282", "Ru -1.357 -2.312 3.282"]}, "run_times": ["r²SCAN relaxation of the perfect crystal, in the DFT code (1 atoms): 14 s on 8 vCPUs (AMD EPYC).", "r²SCAN relaxation of a fault, with single points of it and of the perfect crystal, in the DFT code (16 atoms): 452 s on 16 vCPUs (AMD EPYC).", "a search of a guest's sites and forms on the learned potential PET-MAD (192 atoms): 84 s on 16 vCPUs (Intel Xeon).", "r²SCAN runs of the wide cell without a guest, in the DFT code, 2 runs (192 atoms): 142 to 582 s each on 16 vCPUs (AMD EPYC, Intel Xeon).", "r²SCAN relaxation and single point of a guest at one site, in the DFT code, 3 runs (193 atoms): 3,885 to 6,375 s each on 32 vCPUs (Intel Xeon).", "PBEsol search for the perfect crystal's volume, in the DFT code (1 atoms): 8 s on 8 vCPUs (AMD EPYC).", "PBEsol single points on r²SCAN's structures, in the DFT code, 3 runs (193 atoms): 2,028 to 2,552 s each on 16 vCPUs (AMD EPYC 9755, Intel Xeon 6975P-C).", "RPBE search for the perfect crystal's volume, in the DFT code (1 atoms): 7 s on 8 vCPUs (AMD EPYC).", "RPBE single points on r²SCAN's structures, in the DFT code, 3 runs (193 atoms): 1,514 to 3,094 s each on 16 vCPUs (AMD EPYC, Intel Xeon 6975P-C)."]}